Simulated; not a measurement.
{"material": "R-3m NaScO₂(0001) on Fm-3m SnF₃(111)", "family": "junctions of semiconductors and insulators", "design": {"substrate": "SnF3", "film": "NaScO2", "fit": 1}, "method": "One abrupt interface between two stoichiometric slabs in vacuum, at 0 K, with the film strained to the substrate. Indices are on the axes of each space group's standard setting. Each crystal was relaxed beforehand in r²SCAN+rVV10 in VASP. The learned potential PET-MAD ranked its faces and endings, and with D3 chose the arrangement, and but for magnetic metals and some other magnets set the film's thinning and inner displacements and each slab's far face, which DFT holds as they are. r²SCAN+rVV10 in our DFT code (PAW, 480 eV, dipole correction) relaxed up to 6 Å on each side of the interface, and the same atoms of each slab alone, for up to three pairs of endings. The values are those of the pair with the highest work of separation less the cost of its two cuts, which is the potential's less what the bare slabs gain in DFT. Band edges are those of the unstrained bulk crystals in HSE06, plus any spin–orbit shift from r²SCAN in VASP, lined up by the atoms' potentials in each slab's middle, and followed to the interface along any field there.", "check_against_measurements": {"summary": "The valence offsets were compared with published measurements on 103 pairs, whatever face was measured, and the conduction offsets on 40, many of them derived from measured gaps. They were 0.91 and 0.93 eV off (root mean square). Half of the valence offsets were within 0.38 eV, but 19 missed by over 1 eV, and the worst by 3.9 eV. Sorted afterwards, those with a face that is said to be made neutral by a partly filled plane, or with a warning of a field, did no better than predicting no change, and those with a gap of over 6 eV were about 1.2 eV off. The work and the dipole are unchecked. About a fifth of the library was added after this comparison: most of its magnets, ordered alloys and semimetals, every crystal of over 24 atoms, and those with Pr, Nd or a noble gas.", "properties": {"valence offset": {"bar": "missed, with a mean error in a change of 0.92 eV, against a bar of 0.35 and 1.76 for predicting no change", "least_change_taken_as_resolved": "0.95 eV"}, "conduction offset": {"bar": "missed, with a mean error in a change of 0.70 eV, against a bar of 0.35 and 1.42 for predicting no change", "least_change_taken_as_resolved": "0.95 eV"}}}, "known_limit": "Our DFT code often warns that a k-mesh, which is shifted off Γ, lacks the crystal's symmetry. For 107 bulk crystals with that warning, the HSE06 gaps were within 0.1 eV of VASP's. Its effect on the slabs is untested.", "warnings": ["Nothing tests how far the two crystals would react in time, or whether this interface could be grown. Other faces, endings or oxygen contents can give very different values."], "caution": "Some of these results are doubtful; see the notes after them.", "substrate": {"formula": "SnF3", "space_group": "Fm-3m", "lattice_lengths_A": [8.683, 8.683, 8.683], "face": "(111)", "cells_in_the_ending": 2, "outer_planes_before_relaxing": "Sn, F₆ at 1.4 Å, Sn₂ at 2.5 Å", "on_the_relaxed_bare_face": "each element's outermost atom lies at a depth of 0.0 Å for F and 0.2 Å for Sn", "hse06_gap_eV": 3.97, "r2scan_rvv10_gap_without_spin_orbit_coupling_eV": 3.2, "spin_orbit_coupling_included": true, "bare_ionisation_energy_eV": 7.57, "bare_electron_affinity_eV": 3.6}, "film": {"formula": "NaScO2", "space_group": "R-3m", "lattice_lengths_A": [3.155, 3.155, 16.061], "face": "(0001)", "cells_in_the_ending": 2, "outer_planes_before_relaxing": "Na, O₂ at 1.6 Å, Sc₂ at 2.7 Å", "on_the_relaxed_bare_face": "each element's outermost atom lies at a depth of 0.0 Å for Na, 1.3 Å for O and 2.4 Å for Sc", "note": "The lattice lengths are the unstrained crystal's, and the bare levels the strained film's.", "hse06_gap_eV": 5.79, "r2scan_rvv10_gap_without_spin_orbit_coupling_eV": 4.54, "spin_orbit_coupling_included": false, "bare_ionisation_energy_eV": 2.5, "bare_electron_affinity_eV": -3.29}, "fit": "8 cells of NaScO₂(0001) on 2 of SnF₃(111), with [1-210] along [1-10], in 65.3 Å² and 192 atoms; the film is strained by −2.7% and −2.7% in the plane and +1.2% along its normal", "values": {"valence_offset_eV": 0.88, "conduction_offset_eV": 2.7, "work_of_separation_J_per_m2": 1.72, "shortest_distance_across_A": 2.09, "interface_dipole_eV": -4.19, "alignment": "staggered (type II), with the lower conduction edge in SnF₃ and the higher valence edge in NaScO₂"}, "standard_errors": {}, "definitions": {"valence_offset_eV": "The film's valence edge less the substrate's.", "conduction_offset_eV": "The film's conduction edge less the substrate's.", "work_of_separation_J_per_m2": "The energy to part the interface into two relaxed slabs, with the film still strained.", "shortest_distance_across_A": "The shortest distance between an atom of the substrate and one of the film.", "interface_dipole_eV": "How far joining raises the film's levels against the substrate's, from where a common vacuum level puts them."}, "search": ["the learned potential PET-MAD, with D3's dispersion, relaxed 32 placings, and has a work of separation of 1.81 J/m² for this one", "SnF₃(111) is made neutral by a partly filled outer plane, and ends, before relaxing and in 2 cells of its face, in Sn, F₆ at 1.4 Å, Sn₂ at 2.5 Å", "NaScO₂(0001) is made neutral by a partly filled outer plane, and ends, before relaxing and in 2 cells of its face, in Na, O₂ at 1.6 Å, Sc₂ at 2.7 Å"], "other_endings": [], "bonding": "shortest distance across 2.09 Å (O–Sn, the film's atom first); contacts within 1.17 times their covalent radii and 0.7 Å of both atoms' shortest: O–Sn 4.6 per nm² at 2.09–2.17 Å, Na–F 15.3 per nm² at 2.22–2.56 Å", "structure": {"cell_A": [[-3.07, 5.317, 0.0], [-9.209, -5.317, 0.0], [0.0, 0.0, 53.76]], "symbols": "Sn F F F F F F Sn Sn F F F F F F Sn Sn F F F F F F Sn Sn F F F F F F Sn Sn F F F F F F Sn Sn F F F F F F Sn Sn F F F F F F Sn Sn F F F F F F Sn Na O O Sc Sc O O Na Na O O Sc Sc O O Na Na O O Sc Sc O O Na Na O O Sc Sc O O Na Na O O Sc Sc O O Na Na O O Sc Sc O O Na Na O O Sc Sc O O Na Na O O Sc Sc O O Na Na O O Sc Sc O O Na Na O O Sc Sc O O Na Na O O Sc Sc O O Na Na O O Sc Sc O O Na Na O O Sc Sc O O Na Na O O Sc Sc O O Na Na O O Sc Sc O O Na Na O O Sc Sc O O Na", "substrate_atoms": 64, "positions_from_the_learned_potential_A": [[-9.88, 1.34, 7.06], [-8.13, 0.2, 7.82], [-6.34, -2.02, 8.02], [-10.35, 1.04, 9.14], [-9.32, -3.76, 7.66], [-11.1, -0.73, 7.46], [-5.46, 0.43, 6.97], [-9.12, -5.26, 8.94], [-6.27, -0.08, 8.62], [-4.55, -0.47, 9.54], [-6.36, 1.78, 9.33], [-1.62, -0.86, 8.79], [-2.33, 4.03, 10.2], [-9.74, -4.17, 10.44], [-7.16, -0.66, 10.26], [-3.07, -1.72, 10.78], [-9.26, -1.84, 10.92], [-4.47, 2.58, 12.25], [-3.07, 0.15, 12.25], [-7.81, 2.58, 12.25], [-7.54, -2.74, 12.25], [-9.21, 0.15, 12.25], [-1.67, 2.58, 12.25], [-9.21, 1.77, 13.4], [-3.07, 1.77, 13.4], [-1.67, 0.96, 14.54], [-3.07, 3.39, 14.54], [-7.54, -4.35, 14.54], [-7.81, 0.96, 14.54], [-6.14, -1.93, 14.54], [-4.47, 0.96, 14.54], [-0.0, 0.0, 15.9], [-6.14, -0.0, 15.9], [-10.61, -0.96, 17.26], [-9.21, -3.39, 17.26], [-1.67, -0.96, 17.26], [-4.47, -0.96, 17.26], [-6.14, 1.93, 17.26], [-7.81, -0.96, 17.26], [-6.14, 3.54, 18.41], [-9.21, -1.77, 18.41], [-7.81, -2.58, 19.55], [-9.21, -0.15, 19.55], [-7.54, 2.74, 19.55], [-4.74, 2.74, 19.55], [-3.07, -0.15, 19.55], [-10.61, -2.58, 19.55], [-9.22, 1.66, 20.89], [-3.05, 1.79, 20.87], [-7.41, 0.61, 21.65], [-6.33, -1.24, 23.53], [-10.25, -0.12, 22.08], [-9.59, -3.95, 22.01], [-3.54, 3.99, 21.52], [-4.83, 0.38, 21.62], [-12.02, -0.21, 22.98], [-6.08, 0.68, 23.14], [-4.5, 0.53, 24.31], [-5.65, 2.62, 23.26], [-1.44, -0.21, 24.03], [-2.33, 3.43, 23.93], [-8.21, -4.29, 24.35], [-7.62, 1.23, 24.26], [-8.74, -0.87, 25.58], [-2.52, 2.68, 46.79], [-2.52, 4.36, 45.38], [-10.2, -3.54, 45.46], [-2.52, 0.83, 44.38], [-10.2, -1.8, 44.26], [-2.52, 2.6, 43.16], [-0.99, -0.02, 43.19], [-10.2, -3.59, 41.63], [-11.73, -0.92, 41.62], [-10.2, -1.81, 40.04], [-2.52, 0.85, 40.04], [-0.99, -0.04, 38.91], [-2.52, 2.62, 38.91], [-10.2, -3.58, 37.77], [-2.52, -0.93, 37.77], [-2.52, 0.85, 36.2], [-10.2, -1.81, 36.2], [-2.52, 2.62, 34.63], [-0.99, -0.04, 34.63], [-11.73, -0.93, 33.49], [-10.2, -3.58, 33.49], [-2.52, 0.85, 32.35], [-10.2, -1.81, 32.35], [-1.0, -0.04, 30.76], [-2.55, 2.61, 30.77], [-10.17, -3.59, 29.22], [-11.73, -0.89, 29.21], [-10.24, -1.84, 28.18], [-2.54, 0.84, 28.05], [-0.98, 0.0, 27.0], [-2.49, 2.62, 27.0], [-1.02, 1.64, 25.36], [-5.59, 2.68, 46.79], [-2.52, -0.96, 45.38], [-4.06, 1.77, 45.46], [-5.59, 0.83, 44.38], [-4.06, 3.52, 44.26], [-5.59, 2.6, 43.16], [-4.06, -0.02, 43.19], [-4.06, 1.72, 41.63], [-2.52, -0.92, 41.62], [-4.06, 3.5, 40.04], [-5.59, 0.85, 40.04], [-4.06, -0.04, 38.91], [-5.59, 2.62, 38.91], [-4.06, 1.73, 37.77], [-5.59, -0.93, 37.77], [-5.59, 0.85, 36.2], [-4.06, 3.5, 36.2], [-5.59, 2.62, 34.63], [-4.06, -0.04, 34.63], [-2.52, -0.93, 33.49], [-4.06, 1.73, 33.49], [-5.59, 0.85, 32.35], [-4.06, 3.51, 32.35], [-4.07, -0.03, 30.73], [-5.59, 2.61, 30.73], [-4.09, 1.74, 29.16], [-2.52, -0.93, 29.21], [-4.07, 3.53, 28.04], [-5.58, 0.87, 27.91], [-4.04, -0.05, 26.99], [-5.58, 2.67, 26.9], [-3.96, 2.47, 25.21], [-5.59, -2.64, 46.79], [-5.59, -0.96, 45.38], [-7.13, 1.77, 45.46], [-8.66, 0.83, 44.38], [-4.06, -1.8, 44.26], [-5.59, -2.72, 43.16], [-7.13, -0.02, 43.19], [-7.13, 1.72, 41.63], [-5.59, -0.92, 41.62], [-4.06, -1.81, 40.04], [-8.66, 0.85, 40.04], [-7.13, -0.04, 38.91], [-5.59, -2.7, 38.91], [-7.13, 1.73, 37.77], [-8.66, -0.93, 37.77], [-8.66, 0.85, 36.2], [-4.06, -1.81, 36.2], [-5.59, -2.7, 34.63], [-7.13, -0.04, 34.63], [-5.59, -0.93, 33.49], [-7.13, 1.73, 33.49], [-8.66, 0.85, 32.35], [-4.06, -1.81, 32.35], [-7.1, -0.02, 30.78], [-5.57, -2.68, 30.79], [-7.1, 1.72, 29.2], [-5.6, -0.89, 29.2], [-4.06, -1.8, 28.03], [-8.66, 0.89, 28.2], [-7.28, -0.12, 26.93], [-5.64, -2.71, 27.08], [-3.28, -1.14, 25.08], [-8.66, -2.64, 46.79], [-8.66, -0.96, 45.38], [-7.13, -3.54, 45.46], [-8.66, -4.49, 44.38], [-7.13, -1.8, 44.26], [-8.66, -2.72, 43.16], [-10.2, -0.02, 43.19], [-7.13, -3.59, 41.63], [-8.66, -0.92, 41.62], [-7.13, -1.81, 40.04], [-8.66, -4.47, 40.04], [-10.2, -0.04, 38.91], [-8.66, -2.7, 38.91], [-7.13, -3.58, 37.77], [-11.73, -0.93, 37.77], [-8.66, -4.47, 36.2], [-7.13, -1.81, 36.2], [-8.66, -2.7, 34.63], [-10.2, -0.04, 34.63], [-8.66, -0.93, 33.49], [-7.13, -3.58, 33.49], [-8.66, -4.47, 32.35], [-7.13, -1.81, 32.35], [-10.22, -0.03, 30.79], [-8.67, -2.71, 30.79], [-7.16, -3.59, 29.25], [-8.68, -0.93, 29.29], [-7.1, -1.82, 28.18], [-8.67, -4.48, 28.0], [-10.1, -0.07, 26.97], [-8.68, -2.6, 26.93], [-6.44, -3.01, 25.01]], "relaxed_positions_A": [[-9.88, 1.34, 7.06], [-8.13, 0.2, 7.82], [-6.34, -2.02, 8.02], [-10.35, 1.04, 9.14], [-9.32, -3.76, 7.66], [-11.1, -0.73, 7.46], [-5.46, 0.43, 6.97], [-9.12, -5.26, 8.94], [-6.27, -0.08, 8.62], [-4.55, -0.47, 9.54], [-6.36, 1.78, 9.33], [-1.62, -0.86, 8.79], [-2.33, 4.03, 10.2], [-9.74, -4.17, 10.44], [-7.16, -0.66, 10.26], [-3.07, -1.72, 10.78], [-9.26, -1.84, 10.92], [-4.47, 2.58, 12.25], [-3.07, 0.15, 12.25], [-7.81, 2.58, 12.25], [-7.54, -2.74, 12.25], [-9.21, 0.15, 12.25], [-1.67, 2.58, 12.25], [-9.21, 1.77, 13.4], [-3.07, 1.77, 13.4], [-1.67, 0.96, 14.54], [-3.07, 3.39, 14.54], [-7.54, -4.35, 14.54], [-7.81, 0.96, 14.54], [-6.14, -1.93, 14.54], [-4.47, 0.96, 14.54], [0.0, 0.0, 15.9], [-6.14, 0.0, 15.9], [-10.61, -0.96, 17.26], [-9.21, -3.39, 17.26], [-1.67, -0.96, 17.26], [-4.47, -0.96, 17.26], [-6.14, 1.93, 17.26], [-7.81, -0.96, 17.26], [-6.14, 3.54, 18.41], [-9.21, -1.77, 18.41], [-7.81, -2.58, 19.55], [-9.21, -0.15, 19.55], [-7.54, 2.74, 19.55], [-4.74, 2.74, 19.55], [-3.07, -0.15, 19.55], [-10.61, -2.58, 19.55], [-9.23, 1.62, 20.92], [-3.07, 1.79, 20.9], [-7.46, 0.58, 21.66], [-6.26, -1.2, 23.51], [-10.27, -0.08, 22.02], [-9.62, -3.97, 21.92], [-3.49, 3.99, 21.46], [-4.89, 0.48, 21.54], [-12.05, -0.19, 22.94], [-6.07, 0.71, 23.11], [-4.43, 0.6, 24.2], [-5.65, 2.64, 23.14], [-1.46, -0.19, 23.97], [-2.35, 3.45, 23.85], [-8.23, -4.27, 24.28], [-7.57, 1.29, 24.26], [-8.74, -0.86, 25.58], [-2.53, 2.7, 46.8], [-2.54, 4.38, 45.39], [-10.21, -3.53, 45.47], [-2.54, 0.84, 44.38], [-10.21, -1.78, 44.27], [-2.54, 2.62, 43.17], [-1.0, -0.0, 43.2], [-10.21, -3.58, 41.64], [-11.75, -0.9, 41.63], [-10.21, -1.79, 40.05], [-2.54, 0.86, 40.05], [-1.0, -0.02, 38.92], [-2.54, 2.64, 38.92], [-10.21, -3.57, 37.78], [-2.54, -0.91, 37.78], [-2.54, 0.86, 36.21], [-10.21, -1.79, 36.21], [-2.54, 2.64, 34.63], [-1.0, -0.02, 34.63], [-11.75, -0.91, 33.5], [-10.21, -3.57, 33.5], [-2.54, 0.86, 32.36], [-10.21, -1.79, 32.36], [-1.01, -0.03, 30.76], [-2.57, 2.62, 30.78], [-10.18, -3.58, 29.19], [-11.75, -0.88, 29.18], [-10.26, -1.82, 28.16], [-2.56, 0.85, 28.03], [-0.99, 0.01, 26.97], [-2.5, 2.63, 26.97], [-1.03, 1.64, 25.34], [-5.6, 2.7, 46.8], [-2.54, -0.94, 45.39], [-4.07, 1.79, 45.47], [-5.61, 0.84, 44.38], [-4.07, 3.54, 44.27], [-5.61, 2.62, 43.17], [-4.07, -0.0, 43.2], [-4.07, 1.74, 41.64], [-2.54, -0.9, 41.63], [-4.07, 3.52, 40.05], [-5.61, 0.86, 40.05], [-4.07, -0.02, 38.92], [-5.61, 2.64, 38.92], [-4.07, 1.75, 37.78], [-5.61, -0.91, 37.78], [-5.61, 0.86, 36.21], [-4.07, 3.52, 36.21], [-5.61, 2.64, 34.63], [-4.07, -0.02, 34.63], [-2.54, -0.91, 33.5], [-4.07, 1.75, 33.5], [-5.61, 0.86, 32.36], [-4.07, 3.52, 32.36], [-4.08, -0.01, 30.74], [-5.6, 2.63, 30.74], [-4.1, 1.75, 29.13], [-2.54, -0.92, 29.18], [-4.09, 3.54, 28.02], [-5.6, 0.88, 27.89], [-4.06, -0.04, 26.95], [-5.59, 2.68, 26.87], [-3.97, 2.53, 25.2], [-5.6, -2.62, 46.8], [-5.61, -0.94, 45.39], [-7.14, 1.79, 45.47], [-8.68, 0.84, 44.38], [-4.07, -1.78, 44.27], [-5.61, -2.7, 43.17], [-7.14, -0.0, 43.2], [-7.14, 1.74, 41.64], [-5.61, -0.9, 41.63], [-4.07, -1.79, 40.05], [-8.68, 0.86, 40.05], [-7.14, -0.02, 38.92], [-5.61, -2.68, 38.92], [-7.14, 1.75, 37.78], [-8.68, -0.91, 37.78], [-8.68, 0.86, 36.21], [-4.07, -1.79, 36.21], [-5.61, -2.68, 34.63], [-7.14, -0.02, 34.63], [-5.61, -0.91, 33.5], [-7.14, 1.75, 33.5], [-8.68, 0.86, 32.36], [-4.07, -1.79, 32.36], [-7.11, -0.01, 30.79], [-5.58, -2.66, 30.8], [-7.11, 1.74, 29.17], [-5.61, -0.88, 29.17], [-4.07, -1.79, 28.01], [-8.67, 0.9, 28.19], [-7.28, -0.1, 26.91], [-5.65, -2.7, 27.05], [-3.33, -1.15, 25.06], [-8.67, -2.62, 46.8], [-8.68, -0.94, 45.39], [-7.14, -3.53, 45.47], [-8.68, -4.47, 44.38], [-7.14, -1.78, 44.27], [-8.68, -2.7, 43.17], [-10.21, -0.0, 43.2], [-7.14, -3.58, 41.64], [-8.68, -0.9, 41.63], [-7.14, -1.79, 40.05], [-8.68, -4.45, 40.05], [-10.21, -0.02, 38.92], [-8.68, -2.68, 38.92], [-7.14, -3.57, 37.78], [-11.75, -0.91, 37.78], [-8.68, -4.45, 36.21], [-7.14, -1.79, 36.21], [-8.68, -2.68, 34.63], [-10.21, -0.02, 34.63], [-8.68, -0.91, 33.5], [-7.14, -3.57, 33.5], [-8.68, -4.45, 32.36], [-7.14, -1.79, 32.36], [-10.23, -0.02, 30.81], [-8.68, -2.7, 30.8], [-7.18, -3.58, 29.22], [-8.69, -0.92, 29.26], [-7.11, -1.8, 28.17], [-8.69, -4.47, 27.99], [-10.11, -0.05, 26.94], [-8.7, -2.59, 26.89], [-6.44, -3.02, 24.99]], "largest_force_eV_per_A": 0.065}, "notes_on_the_results": {"warnings": ["SnF₃'s bare levels, and so the dipole, are those of its partly filled plane, and may be far from a real surface's. So may the line-up, where the crystals hardly bond.", "In the slab of NaScO₂, the elements' potentials have shifted from the bulk's by amounts that differ by 0.38 eV, and their mean places its edges.", "Alone, the slab of NaScO₂ has states deep in its gap, as a face that isn't fully reconstructed does. Its bare levels, the dipole and the work may therefore be far from a real surface's, and so may the line-up where the crystals hardly bond.", "The joined cell has rearranged, moving an atom of F in SnF₃ by 2.1 Å and an atom of Na in NaScO₂ by 2.5 Å, and another search could end elsewhere.", "The crystals have begun to react or mix, and the values include that. These atoms have lost at least half of their shortest bonds to their own crystal, and are bonded to the other: 1 Sn of SnF₃ (from F to O).", "Alone, the slab of SnF₃ has rearranged, moving an atom of F by 2.1 Å. Its bare levels are that slab's, and the work is measured against it.", "In the joined cell, through much of the slab of SnF₃, some distances between neighbours have changed by about 0.9 Å beyond any strain, so it may no longer have the structure that is named."]}, "run_times": ["structure search with the learned potential PET-MAD and D3 (192 atoms): 997 s on 16 vCPUs (AMD EPYC).", "r²SCAN+rVV10 potentials and edges of a bulk crystal in our DFT code, 2 runs (4 to 8 atoms): 4 to 5 s each on 16 vCPUs (AMD EPYC).", "HSE06 band edges of a bulk crystal in our DFT code, 2 runs (4 to 8 atoms): 6 to 7 s each on 16 vCPUs (AMD EPYC).", "r²SCAN+rVV10 relaxation of a slab in our DFT code, 3 runs (64 to 192 atoms): 82 to 1,590 s each on 16 vCPUs (Intel Xeon).", "r²SCAN+rVV10 single point of a slab in our DFT code, 3 runs (64 to 192 atoms): 35 to 492 s each on 16 vCPUs (Intel Xeon)."]}